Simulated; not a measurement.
{"reaction": "SnCl4 + SiH(CH3)3 → SnHCl3 + SiCl(CH3)3", "what": "Exchange of ligands in the gas: Cl on Sn changes places with H on the Si of SiH(CH3)3.", "about": "One reaction of two uncharged molecules in the gas. The first is a precursor for atomic layer or chemical vapour deposition, a fragment of one or the product of its earlier exchanges, and the other a co-reactant, etchant, by-product or radical that it may meet. Such reactions run where doses overlap, and are only analogues of those on a surface. The reaction was listed by rule, so the same pair may react faster in another way, and its molecules may never have been made. Each is taken as a monomer, though some, such as BH3 and many of Al's, dimerise. Formulas show which atoms are joined, and no multiple bonds.", "method": {"program": "PySCF 2.15.1, in Gaussian basis sets with density fitting. Elements beyond Kr have scalar-relativistic core potentials, and lighter ones no relativity.", "search": "The learned potential OrbMol-v2 searched each molecule's shapes, conformers and spins. It sought the path from random guesses with the bonds half made, and by drawing the free molecules together, and followed each saddle down on both sides. Isomers of one complex are taken to interconvert freely.", "structures": "The lowest few forms of each molecule and the lowest path's saddles were relaxed in ωB97X-D3(BJ), in def2-TZVP with def2-SVP on C and H. So were that path's intermediates, and the reactants' complex and the deepest one where the potential binds them by over 34 kJ/mol, in one whole spin. That functional also gave the harmonic vibrations (by finite differences), the dipoles, the Mayer bond orders and the Hirshfeld charges, whose free atoms are spherical, spin-restricted Hartree–Fock ones.", "energies": "Single points on those structures in def2-TZVPD, with no counterpoise correction. ωB97M-V is the main method, and each molecule has the spin that is lowest in it. Open shells are unrestricted, and so is a singlet saddle, pair's complex or molecule with a partly filled d shell, where ωB97X-D3(BJ) finds that lower. Those states were tested for stability only in that functional, from which the others start. The d⁰ molecules of Cr, Ru and Os were tested too, unless a doubt says otherwise, but are taken as open shells only where all four functionals prefer that by 8 kJ/mol or more, since exact exchange favours it. Other singlet molecules are restricted and untested. r²SCAN has no exact exchange, and usually puts barriers too low. Spin–orbit coupling is left out, but for the levels of free O, OH and halogen atoms, which are from separate first-order PBE0 runs in our DFT code.", "CCSD(T)": "On restricted Hartree–Fock orbitals with a frozen core, in def2-TZVPP, plus MP2's change on going to def2-QZVPP. It isn't extrapolated to a complete basis. Transition metals' outer s and p shells, and the d shells of Ga to Br and In to I, are correlated in these valence bases with no counterpoise correction, which overbinds their saddles and complexes (by up to 26 kJ/mol, or 39%, in a few tests in MP2).", "thermal_terms": "Ideal gases at 1 bar, of rigid rotors with unscaled harmonic vibrations, each in one conformer. The entropy of modes under about 100 cm⁻¹ is damped by Grimme's formula. All the methods share these terms.", "rates": "Transition-state theory from the free reactants over each saddle, with Eckart's tunnelling. That is in series with their meeting, as hard spheres 5 Å across, and with the products' parting, by detailed balance with such a meeting (or for a single product, with its falling apart at kT/h). They're forward rates, in the limit of high pressure, with any complex in a steady state. An error of 10 kJ/mol changes one eightfold at 300 °C. The shared entropies' error can be tenfold too, and isn't in the spread."}, "known_errors": ["Against measurements on small molecules, ωB97M-V missed three of our five marks. Its reaction enthalpies are off by 7 kJ/mol on average (8%) in 27 cases with no transition metal, which passed, and by 20 (24%) in 14 with one, which missed. Its 16 rates of abstraction are off threefold on average, which passed. Its 12 other rates are off twentyfold, and their changes between like cases by 106%, which missed. The worst are its only two of transition metals: Ti(NMe2)4 with NH3 is ten million times too slow, for no known reason, and Fe(CO)4 with H2, which changes spin, 20,000 times too fast. Its 20 activation energies are off by 7 kJ/mol (42%), which missed. In that order CCSD(T), which lacks that Ti case, is off by 6%, 16%, elevenfold, eightfold and 21%. Four more cases have no calculated rate. Nearly all the rates are of silanes and germanes, and none is of Mo, W, Ru, Rh or Ir, nor of an exchange between centres, a silylation, an addition to an oxo or a transfer of O.", "In 47 random cases with a rate, most of them small, a separate search from other random starts gave one over ten times higher in 1 (2%), by 300,000 times, and over ten times lower in 2.", "DFT refines only the potential's lowest saddle for a stage, unless that fails. "], "molecules": {"SnCl4": {"spin": "singlet", "reacting_bonds": ["Sn–Cl 2.28 Å, order 1.04"], "charges_e": ["Sn +0.56"], "dipole_D": 0.02, "symmetry_number": 12}, "SiH(CH3)3": {"spin": "singlet", "reacting_bonds": ["Si–H 1.49 Å, order 0.94"], "charges_e": ["Si +0.36"], "dipole_D": 0.64, "symmetry_number": 3}, "SnHCl3": {"spin": "singlet", "reacting_bonds": ["Sn–H 1.69 Å, order 0.91"], "charges_e": ["Sn +0.55"], "dipole_D": 2.09, "symmetry_number": 3}, "SiCl(CH3)3": {"spin": "singlet", "reacting_bonds": ["Si–Cl 2.08 Å, order 1.09"], "charges_e": ["Si +0.39"], "dipole_D": 2.32, "symmetry_number": 3}}, "reaction_enthalpy_at_298_K_kJ_mol": {"ωB97M-V": -48.3, "PW6B95-D3(BJ)": -44.1, "PBE0-D3(BJ)": -46.3, "r²SCAN-D4": -45.5, "CCSD(T)": -41.4, "range": "6.9 kJ/mol, 15% of their mean size", "signs": "agree"}, "of_which_zero_point_kJ_mol": -1.6, "reaction_entropy_at_298_K_J_mol_K": 11.2, "ωB97M-V_reaction_free_energy_at_1_bar_kJ_mol": {"100 °C": -52.8, "200 °C": -54.3, "300 °C": -56.0, "400 °C": -57.7}, "paths": [{"whole_spin": "singlet", "tries": 128, "path": "The lowest found. A lower one may exist.", "stages": [{"saddle_between": "the reactants' complex and the products' complex, by descents on the potential, whose saddle is like this one", "imaginary_mode_cm-1": "212i", "enthalpy_over_the_free_reactants_at_298_K_kJ_mol": {"ωB97M-V": 108.2, "PW6B95-D3(BJ)": 101.4, "PBE0-D3(BJ)": 97.5, "r²SCAN-D4": 97.8, "CCSD(T)": 114.9, "range": "17.4 kJ/mol, 17% of their mean size", "signs": "agree"}, "of_which_zero_point_kJ_mol": 2.5, "entropy_at_298_K_J_mol_K": -160.4, "parting": ["Sn–Cl 2.51 Å, order 0.60", "Si–H 1.76 Å, order 0.37"], "forming": ["Sn–H 1.78 Å, order 0.53", "Si–Cl 2.57 Å, order 0.46"], "other_bonds_between_the_two": ["Sn–Si 3.15 Å, order 0.18"], "charge_on_the_first_reactants_atoms_e": -0.22, "structure_Å": "Sn 0.00 0.00 0.00; Cl 2.31 0.20 -0.36; Cl -0.02 -2.23 0.56; Cl -0.36 1.43 1.75; Cl -2.41 -0.13 -0.67; C -0.51 -1.50 -3.04; H -0.54 -1.78 -4.11; H -1.10 -2.23 -2.47; H 0.54 -1.56 -2.71; Si -1.19 0.22 -2.90; H -0.18 0.80 -1.58; C -0.12 1.47 -3.80; H 0.94 1.34 -3.57; H -0.28 1.36 -4.88; H -0.41 2.50 -3.53; C -2.91 0.44 -3.59; H -2.83 0.49 -4.69; H -3.35 1.39 -3.24; H -3.58 -0.38 -3.31"}]}], "rates": {"°C": [100, 200, 300, 400], "log10_rate_constant_cm3_per_molecule_and_s": {"ωB97M-V": [-30.0, -26.7, -24.5, -23.0], "PW6B95-D3(BJ)": [-29.1, -26.0, -23.9, -22.5], "PBE0-D3(BJ)": [-28.5, -25.5, -23.6, -22.2], "r²SCAN-D4": [-28.6, -25.6, -23.6, -22.2], "CCSD(T)": [-31.0, -27.5, -25.2, -23.5], "range": [2.5, 2.0, 1.6, 1.3]}, "ωB97M-V_log10_chance_per_collision": [-20.5, -17.2, -15.1, -13.6], "ωB97M-V_limited_at_300_°C_by": "a saddle", "ωB97M-V_tunnelling_factor_at_the_highest_saddle": [1.0, 1.0, 1.0, 1.0]}, "run_times": ["search over shapes, conformers and spins, with the learned potential OrbMol-v2, 4 runs (5 to 14 atoms): 13 to 29 s each on 4 vCPUs (AMD EPYC, Intel Xeon).", "ωB97X-D3(BJ) relaxations and vibrations, and single points in four functionals, in PySCF, 3 runs (5 to 14 atoms): 115 to 279 s each on 8 vCPUs (Intel Xeon).", "ωB97X-D3(BJ) relaxations and vibrations, and single points in four functionals, in PySCF (14 atoms): 213 s on 4 vCPUs (AMD EPYC).", "search for a reaction's path, with the learned potential OrbMol-v2, 2 runs (19 atoms): 591 to 642 s each on 16 vCPUs (AMD EPYC).", "ωB97X-D3(BJ) saddle search and vibrations, and single points in four functionals, in PySCF (19 atoms): 1,671 s on 16 vCPUs (Intel Xeon).", "CCSD(T) in a triple-zeta basis, and MP2 in that and a quadruple-zeta one, in PySCF (19 atoms): 7,060 s on 32 vCPUs (AMD EPYC).", "CCSD(T) in a triple-zeta basis, and MP2 in that and a quadruple-zeta one, in PySCF, 3 runs (5 to 14 atoms): 93 to 525 s each on 8 vCPUs (AMD EPYC, Intel Xeon).", "CCSD(T) in a triple-zeta basis, and MP2 in that and a quadruple-zeta one, in PySCF (14 atoms): 504 s on 16 vCPUs (AMD EPYC)."]}